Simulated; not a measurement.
{"material": "Cmcm DyCl₃(001) on P2₁/m HfS₃(001)", "family": "junctions of semiconductors and insulators", "design": {"substrate": "HfS3", "film": "DyCl3", "fit": 1}, "method": "One abrupt interface between two stoichiometric slabs in vacuum, at 0 K, with the film strained to the substrate. Indices are on the axes of each space group's standard setting. Each crystal was relaxed beforehand in r²SCAN+rVV10 in VASP. The learned potential PET-MAD ranked its faces and endings, and with D3 chose the arrangement, and but for magnetic metals and some other magnets set the film's thinning and inner displacements and each slab's far face, which DFT holds as they are. r²SCAN+rVV10 in our DFT code (PAW, 480 eV, dipole correction) relaxed up to 6 Å on each side of the interface, and the same atoms of each slab alone, for up to three pairs of endings. The values are those of the pair with the highest work of separation less the cost of its two cuts, which is the potential's less what the bare slabs gain in DFT. Band edges are those of the unstrained bulk crystals in HSE06, plus any spin–orbit shift from r²SCAN in VASP, lined up by the atoms' potentials in each slab's middle, and followed to the interface along any field there.", "check_against_measurements": {"summary": "The valence offsets were compared with published measurements on 103 pairs, whatever face was measured, and the conduction offsets on 40, many of them derived from measured gaps. They were 0.91 and 0.93 eV off (root mean square). Half of the valence offsets were within 0.38 eV, but 19 missed by over 1 eV, and the worst by 3.9 eV. Sorted afterwards, those with a face that is said to be made neutral by a partly filled plane, or with a warning of a field, did no better than predicting no change, and those with a gap of over 6 eV were about 1.2 eV off. The work and the dipole are unchecked. About a fifth of the library was added after this comparison: most of its magnets, ordered alloys and semimetals, every crystal of over 24 atoms, and those with Pr, Nd or a noble gas.", "properties": {"valence offset": {"bar": "missed, with a mean error in a change of 0.92 eV, against a bar of 0.35 and 1.76 for predicting no change", "least_change_taken_as_resolved": "0.95 eV"}, "conduction offset": {"bar": "missed, with a mean error in a change of 0.70 eV, against a bar of 0.35 and 1.42 for predicting no change", "least_change_taken_as_resolved": "0.95 eV"}}}, "known_limit": "Where our DFT code holds a lanthanide's 4f shell in the core, it uses pslibrary's PAW files with an added f projector. That projector was set by agreement with VASP, so a repeat in VASP isn't wholly independent.", "warnings": ["The 4f electrons of Dy are held in the core, as for a trivalent atom, by pslibrary's PAW files with an added f projector that was set by agreement with VASP.", "Nothing tests how far the two crystals would react in time, or whether this interface could be grown. Other faces, endings or oxygen contents can give very different values."], "substrate": {"formula": "HfS3", "space_group": "P2_1/m", "lattice_lengths_A": [5.096, 3.591, 8.996], "face": "(001)", "cells_in_the_ending": 1, "outer_planes_before_relaxing": "S₂, Hf at 1.6 Å, S at 2.5 Å", "on_the_relaxed_bare_face": "each element's outermost atom lies at a depth of 0.0 Å for S and 1.6 Å for Hf", "hse06_gap_eV": 1.94, "r2scan_rvv10_gap_without_spin_orbit_coupling_eV": 1.41, "spin_orbit_coupling_included": true, "bare_ionisation_energy_eV": 6.54, "bare_electron_affinity_eV": 4.6}, "film": {"formula": "DyCl3", "space_group": "Cmcm", "lattice_lengths_A": [3.777, 11.799, 8.463], "face": "(001)", "cells_in_the_ending": 1, "outer_planes_before_relaxing": "Cl, DyCl at 1.6 Å", "on_the_relaxed_bare_face": "each element's outermost atom lies at a depth of 0.0 Å for Cl and 1.7 Å for Dy", "note": "The lattice lengths are the unstrained crystal's, and the bare levels the strained film's.", "hse06_gap_eV": 4.78, "r2scan_rvv10_gap_without_spin_orbit_coupling_eV": 3.98, "spin_orbit_coupling_included": true, "bare_ionisation_energy_eV": 8.61, "bare_electron_affinity_eV": 3.82}, "fit": "4 cells of DyCl₃(001) on 5 of HfS₃(001), with [1-10] along [1-10], in 91.5 Å² and 200 atoms; the film is strained by +3.3% and −0.6% in the plane and −0.3% along its normal", "values": {"valence_offset_eV": -2.01, "conduction_offset_eV": 0.84, "work_of_separation_J_per_m2": 0.2, "shortest_distance_across_A": 3.41, "interface_dipole_eV": 0.06, "alignment": "straddling (type I), with the lower conduction edge in HfS₃ and the higher valence edge in HfS₃"}, "standard_errors": {}, "definitions": {"valence_offset_eV": "The film's valence edge less the substrate's.", "conduction_offset_eV": "The film's conduction edge less the substrate's.", "work_of_separation_J_per_m2": "The energy to part the interface into two relaxed slabs, with the film still strained.", "shortest_distance_across_A": "The shortest distance between an atom of the substrate and one of the film.", "interface_dipole_eV": "How far joining raises the film's levels against the substrate's, from where a common vacuum level puts them."}, "search": ["the learned potential PET-MAD, with D3's dispersion, relaxed 32 placings, and has a work of separation of 0.19 J/m² for this one", "HfS₃ ends, before relaxing and in one cell of its face, in S₂, Hf at 1.6 Å, S at 2.5 Å", "DyCl₃ ends, before relaxing and in one cell of its face, in Cl, DyCl at 1.6 Å", "the potential has no spin, and was given Y in place of Dy"], "other_endings": [], "bonding": "shortest distance across 3.41 Å (Cl–S, the film's atom first); contacts within 1.17 times their covalent radii and 0.7 Å of both atoms' shortest: none", "structure": {"cell_A": [[3.591, 5.096, 0.0], [-10.773, 10.191, 0.0], [0.0, 0.0, 60.48]], "symbols": "S S Hf S S Hf S S S S Hf S S Hf S S S S Hf S S Hf S S S S Hf S S Hf S S S S Hf S S Hf S S S S Hf S S Hf S S S S Hf S S Hf S S S S Hf S S Hf S S S S Hf S S Hf S S S S Hf S S Hf S S S S Hf S S Hf S S S S Hf S S Hf S S S S Hf S S Hf S S S S Hf S S Hf S S S S Hf S S Hf S S Cl Dy Cl Cl Cl Dy Cl Cl Cl Dy Cl Cl Cl Dy Cl Cl Cl Dy Cl Cl Cl Dy Cl Cl Cl Dy Cl Cl Cl Dy Cl Cl Cl Dy Cl Cl Cl Dy Cl Cl Cl Dy Cl Cl Cl Dy Cl Cl Cl Dy Cl Cl Cl Dy Cl Cl Cl Dy Cl Cl Cl Dy Cl Cl Cl Dy Cl Cl Cl Dy Cl Cl Cl Dy Cl Cl Cl Dy Cl Cl", "substrate_atoms": 120, "positions_from_the_learned_potential_A": [[-9.87, 10.03, 6.89], [-6.29, 12.11, 6.9], [-4.49, 11.07, 8.45], [-8.08, 8.52, 9.35], [-6.29, 11.07, 10.3], [-6.28, 13.61, 11.2], [-4.49, 12.57, 12.74], [-8.08, 9.55, 12.76], [-6.28, 11.22, 15.8], [-6.28, 13.29, 15.82], [-4.49, 12.25, 17.36], [-8.08, 9.7, 18.26], [-6.28, 12.24, 19.22], [-9.87, 9.7, 20.12], [-8.08, 8.65, 21.66], [-4.49, 10.73, 21.68], [-6.28, 12.39, 24.72], [-9.87, 9.37, 24.74], [-8.08, 8.33, 26.28], [-4.49, 10.87, 27.18], [-6.28, 13.42, 28.13], [-6.29, 10.88, 29.03], [-8.07, 9.83, 30.58], [-4.49, 11.93, 30.54], [-2.69, 10.03, 6.89], [-2.7, 7.01, 6.9], [-0.9, 5.97, 8.45], [-0.9, 8.52, 9.35], [-2.69, 5.97, 10.3], [-2.69, 8.52, 11.2], [-0.9, 7.48, 12.74], [-4.49, 4.45, 12.76], [-2.69, 6.12, 15.8], [-2.69, 8.19, 15.82], [-0.9, 7.15, 17.36], [-4.49, 4.6, 18.26], [-2.69, 7.15, 19.22], [-2.69, 9.7, 20.12], [-0.9, 8.65, 21.66], [-0.9, 5.63, 21.68], [-2.69, 7.3, 24.72], [-2.69, 9.37, 24.74], [-0.9, 8.33, 26.28], [-0.89, 5.78, 27.17], [-2.69, 8.33, 28.13], [-2.69, 5.78, 29.02], [-4.5, 4.75, 30.59], [-0.89, 6.8, 30.58], [-6.28, 10.03, 6.89], [-6.29, 7.01, 6.9], [-4.49, 5.97, 8.45], [-4.49, 8.52, 9.35], [-6.29, 5.97, 10.3], [-6.28, 8.52, 11.2], [-4.49, 7.48, 12.74], [-4.49, 9.55, 12.76], [-6.28, 6.12, 15.8], [-6.28, 8.19, 15.82], [-4.49, 7.15, 17.36], [-4.49, 9.7, 18.26], [-6.28, 7.15, 19.22], [-6.28, 9.7, 20.12], [-4.49, 8.65, 21.66], [-4.49, 5.63, 21.68], [-6.28, 7.3, 24.72], [-6.28, 9.37, 24.74], [-4.49, 8.33, 26.28], [-4.49, 5.78, 27.17], [-6.28, 8.33, 28.13], [-2.69, 10.87, 29.02], [-4.49, 9.85, 30.61], [-4.47, 6.83, 30.53], [0.9, 4.94, 6.89], [0.89, 1.92, 6.9], [-8.08, 11.07, 8.45], [-8.08, 13.62, 9.35], [-9.88, 11.07, 10.3], [0.9, 3.42, 11.2], [-8.08, 12.57, 12.74], [2.69, 4.45, 12.76], [-9.87, 11.22, 15.8], [0.9, 3.1, 15.82], [-8.08, 12.25, 17.36], [2.69, 4.6, 18.26], [0.9, 2.05, 19.22], [0.9, 4.6, 20.12], [-8.08, 13.75, 21.66], [-8.08, 10.73, 21.68], [0.9, 2.2, 24.72], [0.9, 4.28, 24.74], [-8.08, 13.42, 26.28], [-8.08, 10.88, 27.18], [0.9, 3.23, 28.13], [-9.87, 10.88, 29.03], [2.72, 4.73, 30.54], [-8.09, 11.91, 30.6], [-2.69, 4.94, 6.89], [0.89, 7.01, 6.9], [-0.9, 0.88, 8.45], [-0.9, 3.43, 9.35], [0.9, 5.97, 10.3], [-2.69, 3.42, 11.2], [-0.9, 2.38, 12.74], [-0.9, 4.45, 12.76], [0.9, 6.12, 15.8], [-2.69, 3.1, 15.82], [-0.9, 2.05, 17.36], [-0.9, 4.6, 18.26], [0.9, 7.15, 19.22], [-2.69, 4.6, 20.12], [-0.9, 3.56, 21.66], [2.69, 5.63, 21.68], [0.9, 7.3, 24.72], [-2.69, 4.28, 24.74], [-0.9, 3.23, 26.28], [2.7, 5.79, 27.18], [-2.69, 3.23, 28.13], [0.91, 5.78, 29.02], [-0.89, 4.73, 30.53], [-0.9, 1.71, 30.61], [0.95, 4.11, 53.59], [-1.17, 3.83, 51.92], [0.01, 1.4, 52.05], [1.05, 4.41, 50.38], [-1.55, 2.74, 49.27], [0.67, 3.34, 47.71], [-0.52, 5.72, 47.72], [-1.55, 2.75, 46.17], [1.05, 4.39, 45.04], [-1.18, 3.8, 43.5], [0.02, 1.42, 43.49], [1.04, 4.39, 41.95], [-1.55, 2.75, 40.82], [0.67, 3.34, 39.28], [-0.52, 5.72, 39.28], [-1.55, 2.74, 37.7], [1.06, 4.42, 36.62], [-1.15, 3.87, 35.07], [0.03, 1.45, 34.88], [0.97, 4.2, 33.44], [-2.64, 5.38, 53.59], [-4.76, 5.11, 51.92], [0.01, 7.77, 52.05], [-2.54, 5.68, 50.38], [-1.55, 9.11, 49.27], [-2.92, 4.61, 47.71], [-4.11, 7.0, 47.72], [-1.55, 9.12, 46.17], [-2.55, 5.66, 45.04], [-4.77, 5.07, 43.5], [0.02, 7.78, 43.49], [-2.55, 5.66, 41.95], [-1.55, 9.12, 40.82], [-2.92, 4.61, 39.28], [-4.11, 7.0, 39.28], [-1.55, 9.12, 37.7], [-2.53, 5.69, 36.64], [-4.74, 5.16, 35.08], [0.02, 7.83, 34.86], [-2.6, 5.52, 33.48], [-6.23, 6.65, 53.59], [-4.76, 11.48, 51.92], [-3.58, 9.05, 52.05], [-6.13, 6.95, 50.38], [-5.14, 10.38, 49.27], [-2.92, 10.98, 47.71], [-7.7, 8.27, 47.72], [-5.14, 10.39, 46.17], [-6.14, 6.94, 45.04], [-4.77, 11.44, 43.5], [-3.58, 9.06, 43.49], [-6.14, 6.94, 41.95], [-5.14, 10.39, 40.82], [-2.92, 10.98, 39.28], [-7.7, 8.27, 39.28], [-5.14, 10.4, 37.7], [-6.12, 6.98, 36.63], [-4.74, 11.54, 35.06], [-3.57, 9.11, 34.87], [-6.19, 6.79, 33.47], [-6.23, 13.02, 53.59], [-8.35, 12.75, 51.92], [-7.17, 10.32, 52.05], [-6.13, 13.32, 50.38], [-8.73, 11.66, 49.27], [-6.51, 12.26, 47.71], [3.07, 4.45, 47.72], [-8.73, 11.66, 46.17], [-6.14, 13.31, 45.04], [-8.36, 12.72, 43.5], [-7.17, 10.33, 43.49], [-6.14, 13.31, 41.95], [-8.73, 11.66, 40.82], [-6.51, 12.26, 39.28], [3.07, 4.45, 39.28], [-8.73, 11.67, 37.7], [-6.13, 13.35, 36.62], [-8.33, 12.8, 35.06], [-7.15, 10.38, 34.86], [-6.2, 13.17, 33.45]], "relaxed_positions_A": [[-9.87, 10.03, 6.89], [-6.29, 12.11, 6.9], [-4.49, 11.07, 8.45], [-8.08, 8.52, 9.35], [-6.29, 11.07, 10.3], [-6.28, 13.61, 11.2], [-4.49, 12.57, 12.74], [-8.08, 9.55, 12.76], [-6.28, 11.22, 15.8], [-6.28, 13.29, 15.82], [-4.49, 12.25, 17.36], [-8.08, 9.7, 18.26], [-6.28, 12.24, 19.22], [-9.87, 9.7, 20.12], [-8.08, 8.65, 21.66], [-4.49, 10.73, 21.68], [-6.28, 12.39, 24.72], [-9.87, 9.37, 24.74], [-8.08, 8.33, 26.28], [-4.49, 10.87, 27.19], [-6.28, 13.42, 28.14], [-6.29, 10.88, 29.05], [-8.08, 9.83, 30.61], [-4.49, 11.94, 30.55], [-2.69, 10.03, 6.89], [-2.7, 7.01, 6.9], [-0.9, 5.97, 8.45], [-0.9, 8.52, 9.35], [-2.69, 5.97, 10.3], [-2.69, 8.52, 11.2], [-0.9, 7.48, 12.74], [-4.49, 4.45, 12.76], [-2.69, 6.12, 15.8], [-2.69, 8.19, 15.82], [-0.9, 7.15, 17.36], [-4.49, 4.6, 18.26], [-2.69, 7.15, 19.22], [-2.69, 9.7, 20.12], [-0.9, 8.65, 21.66], [-0.9, 5.63, 21.68], [-2.69, 7.3, 24.72], [-2.69, 9.37, 24.74], [-0.9, 8.33, 26.28], [-0.89, 5.78, 27.18], [-2.69, 8.33, 28.14], [-2.69, 5.78, 29.03], [-4.5, 4.76, 30.61], [-0.89, 6.8, 30.61], [-6.28, 10.03, 6.89], [-6.29, 7.01, 6.9], [-4.49, 5.97, 8.45], [-4.49, 8.52, 9.35], [-6.29, 5.97, 10.3], [-6.28, 8.52, 11.2], [-4.49, 7.48, 12.74], [-4.49, 9.55, 12.76], [-6.28, 6.12, 15.8], [-6.28, 8.19, 15.82], [-4.49, 7.15, 17.36], [-4.49, 9.7, 18.26], [-6.28, 7.15, 19.22], [-6.28, 9.7, 20.12], [-4.49, 8.65, 21.66], [-4.49, 5.63, 21.68], [-6.28, 7.3, 24.72], [-6.28, 9.37, 24.74], [-4.49, 8.33, 26.28], [-4.49, 5.78, 27.18], [-6.28, 8.33, 28.14], [-2.69, 10.87, 29.04], [-4.49, 9.86, 30.64], [-4.47, 6.83, 30.55], [0.9, 4.94, 6.89], [0.89, 1.92, 6.9], [-8.08, 11.07, 8.45], [-8.08, 13.62, 9.35], [-9.88, 11.07, 10.3], [0.9, 3.42, 11.2], [-8.08, 12.57, 12.74], [2.69, 4.45, 12.76], [-9.87, 11.22, 15.8], [0.9, 3.1, 15.82], [-8.08, 12.25, 17.36], [2.69, 4.6, 18.26], [0.9, 2.05, 19.22], [0.9, 4.6, 20.12], [-8.08, 13.75, 21.66], [-8.08, 10.73, 21.68], [0.9, 2.2, 24.72], [0.9, 4.28, 24.74], [-8.08, 13.42, 26.28], [-8.08, 10.88, 27.19], [0.9, 3.23, 28.14], [-9.87, 10.88, 29.05], [2.71, 4.72, 30.56], [-8.09, 11.92, 30.61], [-2.69, 4.94, 6.89], [0.89, 7.01, 6.9], [-0.9, 0.88, 8.45], [-0.9, 3.43, 9.35], [0.9, 5.97, 10.3], [-2.69, 3.42, 11.2], [-0.9, 2.38, 12.74], [-0.9, 4.45, 12.76], [0.9, 6.12, 15.8], [-2.69, 3.1, 15.82], [-0.9, 2.05, 17.36], [-0.9, 4.6, 18.26], [0.9, 7.15, 19.22], [-2.69, 4.6, 20.12], [-0.9, 3.56, 21.66], [2.69, 5.63, 21.68], [0.9, 7.3, 24.72], [-2.69, 4.28, 24.74], [-0.9, 3.23, 26.28], [2.7, 5.78, 27.19], [-2.69, 3.23, 28.14], [0.9, 5.78, 29.04], [-0.9, 4.72, 30.55], [-0.9, 1.7, 30.64], [0.95, 4.12, 53.56], [-1.16, 3.85, 51.89], [0.01, 1.42, 52.02], [1.06, 4.42, 50.36], [-1.55, 2.75, 49.25], [0.68, 3.35, 47.69], [-0.51, 5.73, 47.69], [-1.54, 2.76, 46.14], [1.05, 4.4, 45.02], [-1.17, 3.81, 43.47], [0.02, 1.43, 43.47], [1.05, 4.4, 41.92], [-1.54, 2.76, 40.8], [0.68, 3.35, 39.25], [-0.51, 5.73, 39.25], [-1.55, 2.75, 37.69], [1.06, 4.43, 36.63], [-1.16, 3.87, 35.09], [0.02, 1.44, 34.89], [0.96, 4.2, 33.47], [-2.64, 5.39, 53.56], [-4.75, 5.12, 51.89], [0.01, 7.79, 52.02], [-2.53, 5.69, 50.36], [-1.55, 9.12, 49.25], [-2.91, 4.63, 47.69], [-4.1, 7.01, 47.69], [-1.54, 9.13, 46.14], [-2.54, 5.68, 45.02], [-4.76, 5.09, 43.47], [0.02, 7.8, 43.47], [-2.54, 5.68, 41.92], [-1.54, 9.13, 40.8], [-2.91, 4.63, 39.25], [-4.1, 7.01, 39.25], [-1.55, 9.12, 37.69], [-2.53, 5.7, 36.65], [-4.75, 5.15, 35.09], [0.02, 7.82, 34.88], [-2.61, 5.52, 33.5], [-6.23, 6.67, 53.56], [-4.75, 11.49, 51.89], [-3.58, 9.06, 52.02], [-6.12, 6.97, 50.36], [-5.14, 10.4, 49.25], [-2.91, 11.0, 47.69], [-7.69, 8.28, 47.69], [-5.13, 10.4, 46.14], [-6.13, 6.95, 45.02], [-4.76, 11.45, 43.47], [-3.57, 9.07, 43.47], [-6.13, 6.95, 41.92], [-5.13, 10.4, 40.8], [-2.91, 11.0, 39.25], [-7.69, 8.28, 39.25], [-5.14, 10.4, 37.69], [-6.12, 6.98, 36.64], [-4.75, 11.53, 35.08], [-3.57, 9.1, 34.89], [-6.2, 6.77, 33.49], [-6.23, 13.04, 53.56], [-8.34, 12.76, 51.89], [-7.17, 10.33, 52.02], [-6.12, 13.34, 50.36], [-8.73, 11.67, 49.25], [-6.5, 12.27, 47.69], [3.08, 4.46, 47.69], [-8.72, 11.68, 46.14], [-6.13, 13.32, 45.02], [-8.35, 12.73, 43.47], [-7.16, 10.35, 43.47], [-6.13, 13.32, 41.92], [-8.72, 11.68, 40.8], [-6.5, 12.27, 39.25], [3.08, 4.46, 39.25], [-8.73, 11.68, 37.69], [-6.12, 13.35, 36.63], [-8.33, 12.8, 35.07], [-7.16, 10.37, 34.88], [-6.2, 13.15, 33.47]], "largest_force_eV_per_A": 0.018}, "run_times": ["structure search with the learned potential PET-MAD and D3 (200 atoms): 202 s on 16 vCPUs (AMD EPYC).", "r²SCAN+rVV10 potentials and edges of a bulk crystal in our DFT code, 2 runs (8 atoms): 7 s each on 16 vCPUs (AMD EPYC, Intel Xeon).", "HSE06 band edges of a bulk crystal in our DFT code (8 atoms): 13 s on 16 vCPUs (Intel Xeon).", "HSE06 band edges of a bulk crystal in our DFT code (8 atoms): 21 s on 16 vCPUs (AMD EPYC).", "r²SCAN+rVV10 relaxation of a slab in our DFT code, 3 runs (80 to 200 atoms): 74 to 1,163 s each on 16 vCPUs (Intel Xeon).", "r²SCAN+rVV10 single point of a slab in our DFT code, 3 runs (80 to 200 atoms): 32 to 474 s each on 16 vCPUs (Intel Xeon)."]}